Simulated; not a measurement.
{"material": "amorphous Si₉₂Ta₈ oxide", "family": "silicate, aluminate and oxynitride glasses", "design": {"Al": 0, "Mg": 0, "Sr": 0, "La": 0, "Y": 0, "Sc": 0, "Ta": 8, "Ti": 0, "nitrogen": 0}, "nominal_atomic_percent": {"Si": 30.26, "Ta": 2.63, "O": 67.11}, "method": "One small cell of this glass, which a learned potential quenched from the melt. r²SCAN in the DFT code relaxed the atoms without spin, in a cell whose volume the potential had set, and HSE06 was run on the result. A gap lies between a cell's highest filled and lowest empty levels at Γ, so tail and defect states count. The formation energy is from the elements' crystals and O₂ and N₂ molecules, with no correction. The quench is many orders of magnitude faster than any real melt's, and the glass has no hydrogen or pores, so a deposited film may be denser or lighter. This composition may crystallise or unmix when it is really melted.", "check_against_measurements": "None of these values has been checked against measurements.", "atoms_in_the_cell": {"O": 53, "Si": 24, "Ta": 2}, "shows_crystalline_order": false, "formation_energy_ev_per_atom": -2.924, "r2scan_gap_ev": 4.683, "hse06_gap_ev": 5.899, "relaxation": {"converged": true, "steps": 15, "energy_change_ev": -0.122, "largest_force_left_ev_per_angstrom": 0.023}, "structure_from_the_learned_potential": {"cubic_cell_side_angstrom": 10.674, "positions_angstrom": {"O": [[4.743, 1.945, 2.113], [5.494, 2.757, 8.838], [8.573, 3.777, 1.735], [6.56, 8.396, 2.186], [6.656, 10.589, 8.346], [6.797, 0.053, 3.322], [7.155, 5.901, 2.384], [4.802, 6.182, 10.399], [0.096, 7.874, 4.158], [5.198, 8.35, 8.785], [0.632, 8.373, 8.894], [4.465, 8.447, 5.958], [3.511, 3.87, 10.15], [2.863, 6.546, 5.06], [0.4, 3.923, 0.797], [0.715, 5.92, 9.762], [3.615, 8.396, 3.315], [0.428, 5.384, 4.856], [8.792, 1.376, 7.399], [4.67, 4.529, 1.769], [9.809, 3.27, 5.903], [9.481, 8.517, 2.333], [5.113, 1.912, 6.352], [8.629, 4.736, 4.181], [2.9, 2.205, 8.254], [0.124, 6.302, 1.763], [5.685, 10.503, 0.947], [5.432, 6.827, 4.129], [8.241, 10.265, 1.176], [10.635, 3.265, 3.338], [2.488, 5.665, 1.0], [9.226, 9.789, 8.366], [9.974, 1.599, 1.416], [8.466, 1.167, 9.898], [3.852, 3.391, 4.041], [6.433, 3.556, 3.351], [1.076, 0.171, 8.079], [4.74, 4.262, 6.774], [2.914, 7.186, 8.94], [1.151, 6.483, 7.16], [3.896, 1.262, 10.406], [6.562, 10.051, 5.86], [3.756, 8.405, 0.498], [3.204, 10.514, 1.846], [10.589, 10.38, 10.465], [3.689, 10.457, 7.657], [2.388, 1.399, 5.972], [7.321, 3.437, 6.925], [8.947, 9.94, 4.656], [2.181, 4.254, 6.25], [7.888, 1.637, 5.022], [1.492, 8.506, 1.853], [7.951, 7.577, 4.291]], "Si": [[4.199, 7.589, 9.833], [3.988, 2.526, 9.434], [1.352, 6.967, 8.677], [7.52, 0.081, 4.765], [4.069, 7.562, 4.645], [9.244, 8.508, 3.977], [8.468, 2.461, 6.286], [3.9, 5.067, 0.482], [6.851, 9.963, 1.898], [4.373, 0.719, 1.17], [8.191, 0.378, 8.497], [0.244, 7.743, 2.488], [6.746, 7.196, 3.25], [10.095, 4.173, 4.583], [9.323, 0.507, 0.441], [4.934, 3.354, 2.817], [5.782, 3.117, 7.263], [3.051, 8.904, 1.883], [2.431, 0.809, 7.494], [0.924, 5.446, 0.63], [0.078, 9.863, 8.935], [10.074, 3.144, 1.814], [1.676, 5.739, 5.825], [7.683, 4.477, 2.897]], "Ta": [[3.513, 2.998, 5.833], [5.305, 9.588, 7.306]]}}, "structure_relaxed_by_dft": {"cubic_cell_side_angstrom": 10.674, "positions_angstrom": {"O": [[4.752, 2.009, 1.939], [5.565, 2.753, 8.73], [8.596, 3.768, 1.728], [6.576, 8.399, 2.233], [6.609, 10.604, 8.376], [6.621, 0.027, 3.445], [7.131, 5.882, 2.385], [4.826, 6.152, 10.37], [0.125, 7.93, 4.125], [5.203, 8.321, 8.806], [0.561, 8.4, 8.796], [4.437, 8.46, 5.978], [3.645, 3.779, 10.2], [2.841, 6.565, 5.033], [0.407, 3.943, 0.755], [0.652, 5.996, 9.78], [3.612, 8.45, 3.342], [0.356, 5.438, 4.914], [8.65, 1.604, 7.579], [4.651, 4.607, 1.839], [9.799, 3.243, 5.879], [9.467, 8.404, 2.273], [5.111, 1.898, 6.277], [8.608, 4.714, 4.168], [2.972, 2.235, 8.197], [0.216, 6.282, 1.814], [5.747, 10.488, 0.951], [5.421, 6.842, 4.146], [8.287, 10.385, 1.475], [10.666, 3.343, 3.323], [2.509, 5.642, 0.897], [9.217, 9.932, 8.302], [10.073, 1.623, 1.4], [8.38, 1.09, 10.029], [3.867, 3.263, 4.002], [6.45, 3.497, 3.306], [1.108, 0.22, 8.21], [4.626, 4.223, 6.744], [2.874, 7.249, 9.028], [1.218, 6.452, 7.186], [4.007, 1.164, 10.27], [6.627, 9.93, 5.941], [3.828, 8.373, 0.557], [3.238, 10.543, 1.796], [10.504, 10.295, 10.51], [3.7, 10.452, 7.687], [2.358, 1.327, 6.0], [7.247, 3.551, 6.721], [8.916, 9.908, 4.556], [2.152, 4.222, 6.107], [7.896, 1.549, 5.102], [1.511, 8.547, 1.822], [7.98, 7.524, 4.291]], "Si": [[4.209, 7.57, 9.867], [4.094, 2.492, 9.37], [1.326, 7.001, 8.692], [7.49, 0.014, 4.812], [4.061, 7.587, 4.655], [9.244, 8.47, 3.919], [8.422, 2.505, 6.29], [3.942, 5.042, 0.473], [6.837, 9.981, 2.011], [4.421, 0.706, 1.084], [8.127, 0.451, 8.562], [0.275, 7.757, 2.463], [6.75, 7.172, 3.274], [10.077, 4.188, 4.587], [9.316, 0.499, 0.535], [4.938, 3.342, 2.783], [5.757, 3.138, 7.15], [3.077, 8.933, 1.891], [2.442, 0.809, 7.536], [0.933, 5.462, 0.611], [0.031, 9.889, 8.946], [10.11, 3.172, 1.801], [1.672, 5.741, 5.813], [7.684, 4.455, 2.874]], "Ta": [[3.469, 2.924, 5.793], [5.306, 9.563, 7.34]]}}, "run_times": ["a learned potential's quench at 7 K/ps in LAMMPS, 4 melts to a run, 4 runs (398 to 402 atoms): 3,990 to 4,940 s each on 4 vCPUs (AMD EPYC).", "a learned potential's quench of 6 small cells in LAMMPS (79 atoms): 240 s on 4 vCPUs (AMD EPYC).", "r²SCAN relaxation, 6 runs (79 atoms): 26 to 91 s each on 16 vCPUs (AMD EPYC, Intel Xeon).", "r²SCAN single point, 6 runs (79 atoms): 6 to 10 s each on 16 vCPUs (AMD EPYC).", "HSE06 single point, 6 runs (79 atoms): 16 to 27 s each on 16 vCPUs (AMD EPYC, Intel Xeon)."]}